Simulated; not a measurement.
{"series": "Adsorption of fluorinating gases on fluorinated bixbyite Y₂O₃(111), with 3.1 bridging F per nm²", "what_changes": "the gas", "about": "These values are gathered from the members' own records, and the series may have further members that aren't given here. A pair of members is compared in the methods that have both. The methods disagree on it if two put it in opposite orders, each by more than any stated margin, and it's otherwise too close to tell if one is within that margin. Signs are counted likewise. A percentage is null where the mean size is within the margin. Agreement between methods doesn't show that they're right.", "quantities": [{"quantity": "adsorption energy, in eV", "methods_and_checks": ["Plane-wave PAW DFT, with one adsorbate in a periodic slab's cell. A learned potential proposed the poses, r²SCAN+rVV10 relaxed the best, and the other functionals took its lowest structure, which they relaxed again on metals and left as it was elsewhere, so another form may be lower in them. Each value is for the lowest structure found in which the adsorbate stays whole, counted from the clean slab and the free adsorbate, and is negative for binding. A member that reacted in every start, or in effect in its lowest structure, is missing. Reactions weren't searched for and no barrier was calculated, so a member with no remark on a lower product may be only metastable too. Members can also differ in their cell, as each one's coverage shows, and unlike surfaces in their slab's thickness and in how fully they're ended."], "members": [{"member": "HF", "note": "0.5 per nm²; F bonded to the surface's Y at 2.35 Å, hydrogen-bonded; the search also met a lower product of a reaction, at -2.40 eV in r²SCAN+rVV10; its class is unchecked against measurements", "r²SCAN+rVV10": -1.13, "rev-vdW-DF2": -1.02, "RPBE-D3": -0.93, "HSE06-D3": -1.12, "ωB97M-V": -1.03}, {"member": "NF3", "note": "0.5 per nm²; F bonded to the surface's Y at 2.83 Å; the search also met a lower product of a reaction, at -7.04 eV in r²SCAN+rVV10; its class is unchecked against measurements", "r²SCAN+rVV10": -0.47, "rev-vdW-DF2": -0.33, "RPBE-D3": -0.19, "HSE06-D3": -0.34, "ωB97M-V": -0.44}, {"member": "SF6", "note": "0.5 per nm²; F bonded to the surface's Y at 2.76 Å; its class is unchecked against measurements", "r²SCAN+rVV10": -0.5, "rev-vdW-DF2": -0.37, "RPBE-D3": -0.3, "HSE06-D3": -0.49, "ωB97M-V": -0.48}, {"member": "ClF3", "note": "0.5 per nm²; F bonded to the surface's Y at 2.37 Å; the search also met a lower product of a reaction, at -4.49 eV in r²SCAN+rVV10; its class is unchecked against measurements", "r²SCAN+rVV10": -2.21, "rev-vdW-DF2": -2.06, "RPBE-D3": -1.65, "HSE06-D3": -1.82, "ωB97M-V": -1.64}, {"member": "XeF2", "note": "0.5 per nm²; F bonded to the surface's Y at 2.42 Å; the search also met a lower product of a reaction, at -3.62 eV in r²SCAN+rVV10; its class is unchecked against measurements", "r²SCAN+rVV10": -0.78, "rev-vdW-DF2": -0.62, "RPBE-D3": -0.47, "HSE06-D3": -0.72, "ωB97M-V": -0.78}], "agreement": {"margin": 0.05, "all methods": {"on_each_member's_sign": {"agree": 5, "disagree": 0}, "on_each_pair's_order": {"agree": 9, "disagree": 0, "too_close_to_tell": 1}}, "rev-vdW-DF2 against r²SCAN+rVV10": {"on_each_member's_sign": {"agree": 5, "disagree": 0}, "on_each_pair's_order": {"agree": 9, "disagree": 0, "too_close_to_tell": 1}, "mean_difference": 0.138, "mean_absolute_difference_as_percent_of_the_mean_size": 13.6, "mean_absolute_difference_in_changes_between_members_as_percent_of_their_mean_size": 2.9}, "RPBE-D3 against r²SCAN+rVV10": {"on_each_member's_sign": {"agree": 5, "disagree": 0}, "on_each_pair's_order": {"agree": 9, "disagree": 0, "too_close_to_tell": 1}, "mean_difference": 0.31, "mean_absolute_difference_as_percent_of_the_mean_size": 30.5, "mean_absolute_difference_in_changes_between_members_as_percent_of_their_mean_size": 20.2}, "HSE06-D3 against r²SCAN+rVV10": {"on_each_member's_sign": {"agree": 5, "disagree": 0}, "on_each_pair's_order": {"agree": 9, "disagree": 0, "too_close_to_tell": 1}, "mean_difference": 0.12, "mean_absolute_difference_as_percent_of_the_mean_size": 11.8, "mean_absolute_difference_in_changes_between_members_as_percent_of_their_mean_size": 21.4}, "ωB97M-V against r²SCAN+rVV10": {"on_each_member's_sign": {"agree": 5, "disagree": 0}, "on_each_pair's_order": {"agree": 9, "disagree": 0, "too_close_to_tell": 1}, "mean_difference": 0.144, "mean_absolute_difference_as_percent_of_the_mean_size": 14.1, "mean_absolute_difference_in_changes_between_members_as_percent_of_their_mean_size": 29.7}}}]}